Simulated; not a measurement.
{"formula": "Bi10O12(SeO4)3", "space_group": "C2", "property": "surface energy and band edges", "of": {"face": "(3 1 -1)", "terminations": ["BiO, with O at 0.21 Å and BiO2 at 0.34 Å beneath it as cut", "O, with Bi at 0.51 Å beneath it as cut"]}, "method": {"name": "r²SCAN on a slab", "program": "dft"}, "notes": ["The cut parts a slightly buckled plane of atoms, and a face that ends in the whole plane can have very different values.", "The cut breaks 5.8 Bi–O (2.16 to 2.62 Å) bonds per nm², besides 8.8 Bi–O (2.69 to 2.96 Å) contacts, for the two new faces together.", "The slab's two sides differ, so its energy and stress are their means, and any pair of numbers is in the order of the terminations.", "The slab is bare and stoichiometric. A learned potential (PET-OMat) chose its cut.", "The values leave out spin–orbit coupling.", "The remaining notes are on the crystal's structure and ground state.", "With spin–orbit coupling a gap in r²SCAN is usually too narrow, so it needn't be nearer the real one than the gap without."], "caution": "Some of these results are doubtful; see the notes after them.", "structure": {"cell": {"a": 23.791, "b": 5.706, "c": 8.502, "beta": 97}, "sites": [["Bi", "4c", 0.0347, 0, 0.3156], ["Bi", "4c", 0.077, 0.4985, 0.5877], ["Bi", "4c", 0.1463, 0.4959, 0.2398], ["Bi", "4c", 0.1933, 0.9236, 0.5443], ["Bi", "4c", 0.2412, 0.4961, 0.8152], ["Se", "2a", 0, 0.4875, 0], ["Se", "4c", 0.1304, 0.9728, 0.9177], ["O", "2b", 0, 0.2064, 0.5], ["O", "2b", 0, 0.7231, 0.5], ["O", "4c", 0.0201, 0.3278, 0.8553], ["O", "4c", 0.0526, 0.6543, 0.079], ["O", "4c", 0.0798, 0.9031, 0.7759], ["O", "4c", 0.1007, 0.274, 0.3942], ["O", "4c", 0.1077, 0.7578, 0.4154], ["O", "4c", 0.1127, 0.0972, 0.0794], ["O", "4c", 0.1686, 0.7366, 0.9735], ["O", "4c", 0.1739, 0.1518, 0.8371], ["O", "4c", 0.1771, 0.5726, 0.6336], ["O", "4c", 0.2207, 0.7593, 0.3395], ["O", "4c", 0.2235, 0.2758, 0.3129]], "relaxed_in": "r²SCAN", "starting_structure": "a guess, made by putting other elements into another crystal's structure, and relaxing or resizing it with learned potentials", "slab": {"atoms": 185, "thickness_A": 20.9, "surface_cell": {"a": 10.24, "b": 14.05, "gamma": 72.3}}}, "values": {"mean_surface_energy_J_per_m2": null, "ionisation_energy_eV": null, "electron_affinity_eV": null}, "ground_state": {"method": "r²SCAN", "program": "dft", "energy_above_hull_meV_per_atom": 0, "magnetic_order": "none"}, "notes_on_the_results": {"notes": ["As cut, the slab has an electric field inside, from a polar cut or from charge that passes between its sides, and it wasn't relaxed. Another termination of this face needn't have one. Such a field tilts a slab's levels, and makes its energy depend on its thickness. So its figures are unreliable, and none is given as a value.", "The remaining notes are on the crystal's structure and ground state.", "The ground state's band edges weren't searched for again with spin–orbit coupling, so its gap with that may be too wide.", "Without spin–orbit coupling, a wide gap in r²SCAN of an oxide of Bi is typically within about 10% of the measured edge of absorption."], "on_the_method": {"known_error": "None applies, since it gives no value."}}, "run_times": {"this_property": ["The learned potential PET-OMat, first guess at the structure, which DFT may not use (37 atoms): 12 s on 4 vCPUs (AMD EPYC).", "The learned potential PET-OMat, screening and relaxations of candidate slabs, 6 runs: from 2.2 min (at most 128 atoms, 1 face) to 13 min (at most 128 atoms, 13 faces) on 16 vCPUs (AMD EPYC), summing to 31 min.", "r²SCAN single point, 22 runs: from 12 s (37 atoms, 12 k-points, cell with vacuum) to 7.2 min (111 atoms, 40 k-points, cell with vacuum) on 16 vCPUs (AMD EPYC), summing to 51 min.", "r²SCAN relaxation in a fixed cell, 5 runs (cell with vacuum): from 35 s (37 atoms, 6 k-points, 9 steps) to 7.7 min (111 atoms, 21 k-points, 9 steps) on 16 vCPUs, summing to 14 min.", "r²SCAN single point with band energies, 2 runs (cell with vacuum): 2.2 min (74 atoms, 12 k-points, bands at 29 k-points) and 8.4 min (111 atoms, 40 k-points, bands at 22 k-points) on 16 vCPUs (AMD EPYC).", "r²SCAN single point with band energies, 2 runs (37 atoms, 15 k-points, bands at 1 k-point): 34 s each on 4 vCPUs (Intel Xeon).", "HSE06 single point with band energies (37 atoms, 15 k-points, bands at 6 k-points): 66 s on 16 vCPUs (AMD EPYC).", "HSE06 single point, 2 runs (cell with vacuum): 1.9 min (37 atoms, 6 k-points) and 12 min (74 atoms, 8 k-points) on 16 vCPUs.", "Together these used 32 vCPU-hours.", "These runs were for 6 cuts of its faces together."]}}